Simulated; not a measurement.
{"formula": "Cs3Ga2S4", "space_group": "C2/c", "property": "Bader charges", "method": {"name": "r²SCAN+rVV10, with Bader's analysis of the density", "program": "our DFT code", "known_error": "In our tests on over 100 crystals, our DFT code's and VASP's mean charges of an element differed by 0.01 e in the median, and by about 0.3 e at most, in perchlorates, where our DFT code's match a calculation with all the electrons."}, "notes": ["A Bader charge is not an oxidation state: in a salt it's usually smaller, and in an alloy it also counts how the atoms share the space.", "Our own script averages the atoms' charges, and gives any maximum of the density on a bond between two like atoms of a non-metal or metalloid to those atoms.", "Electrons between the atoms, as in an electride, count as an atom's unless the density has a maximum there."], "structure": {"cell": {"a": 14.186, "b": 10.799, "c": 7.674, "beta": 99.68}, "sites": [["Cs", "4e", 0, 0.1018, 0.25], ["Cs", "8f", 0.1253, 0.3627, 0.5682], ["Ga", "8f", 0.2113, 0.1171, 0.94], ["S", "8f", 0.1324, 0.2999, 0.01], ["S", "8f", 0.1874, 0.0441, 0.6315]], "relaxed_in": "r²SCAN+rVV10", "starting_structure": "a guess, made by putting other elements into a known structure and scaling its cell"}, "values": {"mean_charges_e": {"Cs": 0.8, "Ga": 1.05, "S": -1.12}, "mean_basin_volumes_Å3": {"Cs": 38.8, "Ga": 15.0, "S": 34.8}}, "ground_state": {"method": "r²SCAN+rVV10", "program": "our DFT code", "energy_above_hull_meV_per_atom": 154, "magnetic_order": "none"}, "run_times": {"this_property": ["Our DFT code, r²SCAN+rVV10 single point with Bader charges (18 atoms, 180 k-points): 39 s on 16 vCPUs (Intel Xeon)."]}}